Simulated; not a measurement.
{"formula": "YMg2Sn2", "space_group": "P4/mmm", "property": "Bader charges", "method": {"name": "r²SCAN, with Bader's analysis of the density", "program": "our DFT code", "known_error": "In our tests on over 100 crystals, our DFT code's and VASP's mean charges of an element differed by 0.01 e in the median, and by about 0.3 e at most, in perchlorates, where our DFT code's match a calculation with all the electrons."}, "notes": ["A Bader charge is not an oxidation state: in a salt it's usually smaller, and in an alloy it also counts how the atoms share the space.", "Our own script averages the atoms' charges, and gives any maximum of the density on a bond between two like atoms of a non-metal or metalloid to those atoms.", "Electrons between the atoms, as in an electride, count as an atom's unless the density has a maximum there.", "The values leave out spin–orbit coupling."], "values": {"mean_charges_e": {"Y": 1.63, "Mg": 1.37, "Sn": -2.18}, "mean_basin_volumes_Å3": {"Y": 19.5, "Mg": 9.0, "Sn": 44.3}}, "structure": {"cell": {"a": 4.389, "c": 6.552}, "sites": [["Y", "1a", 0, 0, 0], ["Mg", "2e", 0, 0.5, 0.5], ["Sn", "2h", 0.5, 0.5, 0.2105]], "relaxed_in": "r²SCAN", "starting_structure": "a guess, made by putting other elements into a structure that a learned potential had relaxed, and scaling its cell"}, "ground_state": {"method": "r²SCAN", "program": "our DFT code", "energy_above_hull_meV_per_atom": 146, "magnetic_order": "none"}, "run_times": {"this_property": ["Our DFT code, r²SCAN single point with Bader charges (5 atoms, 640 k-points): 10 s on 4 vCPUs (AMD EPYC)."]}}